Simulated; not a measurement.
{"series": "Tensile strength of grain boundaries of Ti (hcp) with Cd", "what_changes": "the boundary, and with it the coverage", "about": "These values are gathered from the members' own records, and the series may have further members that aren't given here. A pair of members is compared in the methods that have both. The methods disagree on it if two put it in opposite orders, each by more than any stated margin, and it's otherwise too close to tell if one is within that margin. Signs are counted likewise. A percentage is null where the mean size is within the margin. Agreement between methods doesn't show that they're right.", "quantities": [{"quantity": "the ideal tensile strength, in GPa", "methods_and_checks": ["Plane-wave PAW DFT in VASP 6.6.1 (our patched build, which its runs name), at 0 K, without vibrations or spin–orbit coupling. A periodic bicrystal is stretched along its boundaries' normal, with its width held at the bulk's and no shear strain, and its atoms are relaxed at each step. The strength is the highest normal stress on that path. r²SCAN, PBEsol and RPBE each have a path of their own, on their own lattice and with their own random shaking. The cell is too small for a crack or a dislocation to start locally, so this is an ideal strength, far above a real one. In our tests, other shaking and a finer k-mesh changed 15 strengths of six boundaries by a median 2%, but one by over 10% (Cu with Bi), and moved Cu's stresses before the peak by up to 9% of its strength, and Al's by about 5%. Merely rerunning an Ir boundary that rearranges changed its strength by up to 12%. Doubling the cell's narrow side lowered the strength of Mo's Σ5 (310) by 11%, and made the Σ3 (111) of Mo and W give way sooner too, but didn't change that of NiAl's Σ5 (310). A second code, our DFT code, with the unstretched cell's height and shear relaxed, gave seven r²SCAN strengths from 5% lower to 0.5% higher. This sort passed its lab check, of the sign of a guest's effect in metals, but with no margin. By the median of two or three boundaries, r²SCAN had the right sign for 36 of 37 pairs of guest and metal that mechanical tests find embrittled, and for 4 of 6 that they find strengthened. Three of those six changes are within 2% of zero, and it wrongly has Th weaken Ir by about 30%. Two more pairs had too few values. Most of the measurements are loose, and the strengths' sizes are unchecked."], "members": [{"member": "(10-11)[1-210] symmetric tilt boundary, at 3.2 atoms per nm²", "note": "In r²SCAN, the boundary with Cd didn't converge from its second start of the spins. In r²SCAN, PBEsol and RPBE, the clean boundary gave way in part before its highest stress, so that is a rearranged structure's, and may depend much on the steps and the shaking.", "r²SCAN": 18.2, "PBEsol": 17.8, "RPBE": 14.9}, {"member": "(10-12)[1-210] symmetric tilt boundary, at 2.5 atoms per nm²", "note": "In r²SCAN, the boundary with Cd didn't converge from its second start of the spins.", "r²SCAN": 17.0, "PBEsol": 17.0, "RPBE": 14.2}, {"member": "(11-21)[1-100] symmetric tilt boundary, at 4.0 atoms per nm²", "note": "Of its clean, unstrained form in our DFT code: few or none of the search's random starts led straight to this form, so a lower one may well exist. Of its clean, unstrained form in our DFT code: the grains are distorted even in their middles (an atom's neighbours lie up to 0.14 Å from their places), so the two boundaries interact. In our wider cell the boundary hardly binds this guest, if at all, so it's unlikely to reach this coverage. In r²SCAN, the boundary with Cd didn't converge from its second start of the spins.", "r²SCAN": 14.6, "PBEsol": 16.2, "RPBE": 11.2}], "agreement": {"margin": 0.9, "all methods": {"on_each_member's_sign": {"agree": 3, "disagree": 0}, "on_each_pair's_order": {"agree": 1, "disagree": 0, "too_close_to_tell": 2}}, "PBEsol against r²SCAN": {"on_each_member's_sign": {"agree": 3, "disagree": 0}, "on_each_pair's_order": {"agree": 1, "disagree": 0, "too_close_to_tell": 2}, "mean_difference": 0.4, "mean_absolute_difference_as_percent_of_the_mean_size": 4.0, "mean_absolute_difference_in_changes_between_members_as_percent_of_their_mean_size": 55.6}, "RPBE against r²SCAN": {"on_each_member's_sign": {"agree": 3, "disagree": 0}, "on_each_pair's_order": {"agree": 2, "disagree": 0, "too_close_to_tell": 1}, "mean_difference": -3.17, "mean_absolute_difference_as_percent_of_the_mean_size": 19.1, "mean_absolute_difference_in_changes_between_members_as_percent_of_their_mean_size": 16.7}}}, {"quantity": "its change from that of the clean boundary, in per cent", "methods_and_checks": ["Plane-wave PAW DFT in VASP 6.6.1 (our patched build, which its runs name), at 0 K, without vibrations or spin–orbit coupling. A periodic bicrystal is stretched along its boundaries' normal, with its width held at the bulk's and no shear strain, and its atoms are relaxed at each step. The strength is the highest normal stress on that path. r²SCAN, PBEsol and RPBE each have a path of their own, on their own lattice and with their own random shaking. The cell is too small for a crack or a dislocation to start locally, so this is an ideal strength, far above a real one. In our tests, other shaking and a finer k-mesh changed 15 strengths of six boundaries by a median 2%, but one by over 10% (Cu with Bi), and moved Cu's stresses before the peak by up to 9% of its strength, and Al's by about 5%. Merely rerunning an Ir boundary that rearranges changed its strength by up to 12%. Doubling the cell's narrow side lowered the strength of Mo's Σ5 (310) by 11%, and made the Σ3 (111) of Mo and W give way sooner too, but didn't change that of NiAl's Σ5 (310). A second code, our DFT code, with the unstretched cell's height and shear relaxed, gave seven r²SCAN strengths from 5% lower to 0.5% higher. This sort passed its lab check, of the sign of a guest's effect in metals, but with no margin. By the median of two or three boundaries, r²SCAN had the right sign for 36 of 37 pairs of guest and metal that mechanical tests find embrittled, and for 4 of 6 that they find strengthened. Three of those six changes are within 2% of zero, and it wrongly has Th weaken Ir by about 30%. Two more pairs had too few values. Most of the measurements are loose, and the strengths' sizes are unchecked."], "members": [{"member": "(10-11)[1-210] symmetric tilt boundary, at 3.2 atoms per nm²", "note": "In r²SCAN, the boundary with Cd didn't converge from its second start of the spins. In r²SCAN, PBEsol and RPBE, the clean boundary gave way in part before its highest stress, so that is a rearranged structure's, and may depend much on the steps and the shaking.", "r²SCAN": -8.1, "PBEsol": -15.6, "RPBE": -10.5}, {"member": "(10-12)[1-210] symmetric tilt boundary, at 2.5 atoms per nm²", "note": "In r²SCAN, the boundary with Cd didn't converge from its second start of the spins.", "r²SCAN": -12.7, "PBEsol": -9.6, "RPBE": -11.0}, {"member": "(11-21)[1-100] symmetric tilt boundary, at 4.0 atoms per nm²", "note": "Of its clean, unstrained form in our DFT code: few or none of the search's random starts led straight to this form, so a lower one may well exist. Of its clean, unstrained form in our DFT code: the grains are distorted even in their middles (an atom's neighbours lie up to 0.14 Å from their places), so the two boundaries interact. In our wider cell the boundary hardly binds this guest, if at all, so it's unlikely to reach this coverage. In r²SCAN, the boundary with Cd didn't converge from its second start of the spins.", "r²SCAN": -21.0, "PBEsol": -14.9, "RPBE": -30.4}], "agreement": {"margin": 10.0, "all methods": {"on_each_member's_sign": {"agree": 1, "disagree": 0, "too_close_to_tell": 2}, "on_each_pair's_order": {"agree": 0, "disagree": 0, "too_close_to_tell": 3}}, "PBEsol against r²SCAN": {"on_each_member's_sign": {"agree": 1, "disagree": 0, "too_close_to_tell": 2}, "on_each_pair's_order": {"agree": 0, "disagree": 0, "too_close_to_tell": 3}, "mean_difference": 0.567, "mean_absolute_difference_as_percent_of_the_mean_size": 40.0, "mean_absolute_difference_in_changes_between_members_as_percent_of_their_mean_size": null}, "RPBE against r²SCAN": {"on_each_member's_sign": {"agree": 2, "disagree": 0, "too_close_to_tell": 1}, "on_each_pair's_order": {"agree": 1, "disagree": 0, "too_close_to_tell": 2}, "mean_difference": -3.37, "mean_absolute_difference_as_percent_of_the_mean_size": 32.3, "mean_absolute_difference_in_changes_between_members_as_percent_of_their_mean_size": null}}}]}